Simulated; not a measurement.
{"material": "Im-3m Li(100) on Pnma LaBO₃(101)", "family": "metals on semiconductors and insulators", "design": {"substrate": "LaBO3", "film": "Li", "fit": 1}, "method": "One abrupt interface between two stoichiometric slabs in vacuum, at 0 K, with the film strained to the substrate. Indices are on the axes of each space group's standard setting. Each crystal was relaxed beforehand in r²SCAN+rVV10 in VASP. The learned potential PET-MAD ranked its faces and endings, and with D3 chose the arrangement, and but for magnetic metals and some other magnets set the film's thinning and inner displacements and each slab's far face, which DFT holds as they are. r²SCAN+rVV10 in our DFT code (PAW, 480 eV, dipole correction) relaxed up to 6 Å on each side of the interface, and the same atoms of each slab alone, for up to three pairs of endings. The values are those of the pair with the highest work of separation less the cost of its two cuts, which is the potential's less what the bare slabs gain in DFT. Band edges are those of the unstrained bulk crystals in HSE06, plus any spin–orbit shift from r²SCAN in VASP, lined up by the atoms' potentials in each slab's middle, and followed to the interface along any field there.", "check_against_measurements": {"summary": "The barriers were compared with published measurements on 249 pairs, whatever face was measured and with a pair's two barriers related by its measured gap, and were 0.45 eV off for electrons and 0.53 for holes (root mean square), with the largest misses on wide gaps. Their differences between two substrates under one metal beat predicting none, though for electrons only narrowly without the gaps of over 5 eV, but those between two metals on one substrate didn't: they were 0.44 eV off against 0.38, though 70% of those measured at 0.2 eV or more had the right sign. The works were compared with those of 62 pairs, mostly from liquid drops on ceramics or glass and then raised by 28% (the median by which the solid metals' calculated surface energies exceed their liquids' measured surface tensions), and were 0.76 J/m² too high on average, most of all on nitrides, SiC and diamond, and their differences were worse than predicting none (1.04 against 0.54 J/m²). The dipole is unchecked. Where two metals' barriers were calculated to differ by 0.65 eV or more, the measured difference was typically a third of that, so a ranking of metals is the calculation's, and may not hold in real contacts. The 25 electron barriers that were calculated at 0.6 eV or less, with 1.5 eV or more for holes, were 0.5 eV too low on average. About a fifth of the library was added after this comparison: most of its magnets, ordered alloys and semimetals, every crystal of over 24 atoms, and those with Pr, Nd or a noble gas. Eleven electron barriers with those metals, seven of them Cr's, were then 0.77 eV off, or 0.43 without Cr on BN, which was 2.2 eV too low. Three more were stopped unfinished.", "properties": {"electron barrier": {"bar": "missed, with an error in a change of substrate of 0.63 eV, against a bar of 0.40 and 1.31 for predicting no change", "least_change_taken_as_resolved": "0.65 eV"}, "hole barrier": {"bar": "missed, with an error in a change of substrate of 0.80 eV, against a bar of 0.40 and 1.71 for predicting no change", "least_change_taken_as_resolved": "0.8 eV"}}, "failed": {"a barrier's change between two metals on one substrate": "an error of 0.44 eV, against a bar of 0.40 and 0.38 for predicting no change", "work of separation": "an error in a change of 1.04 J/m², against a bar of 0.45 and 0.54 for predicting no change"}}, "known_limit": "Against measurements of liquid metals on crystals with a gap, this method's works of separation did worse than predicting no change. They are those of ideal, clean faces, and can be many times the measured ones, above all on diamond, SiC and nitrides.", "warnings": ["Nothing tests how far the two crystals would react in time, or whether this interface could be grown. Other faces, endings or oxygen contents can give very different values."], "substrate": {"formula": "LaBO3", "space_group": "Pnma", "lattice_lengths_A": [5.806, 5.108, 8.235], "face": "(101)", "cells_in_the_ending": 1, "outer_planes_before_relaxing": "O₂, LaB at 0.4 Å, LaO₂ at 0.9 Å, BO at 1.2 Å", "on_the_relaxed_bare_face": "each element's outermost atom lies at a depth of 0.0 Å for O, 0.3 Å for B and 0.5 Å for La", "hse06_gap_eV": 6.73, "r2scan_rvv10_gap_without_spin_orbit_coupling_eV": 5.33, "spin_orbit_coupling_included": true, "bare_ionisation_energy_eV": 6.79, "bare_electron_affinity_eV": 0.05}, "film": {"formula": "Li", "space_group": "Im-3m", "lattice_lengths_A": [3.474, 3.474, 3.474], "face": "(100)", "cells_in_the_ending": 1, "outer_planes_before_relaxing": "Li, Li at 1.7 Å", "note": "The lattice lengths are the unstrained crystal's, and the bare levels the strained film's.", "bare_work_function_eV": 2.94}, "fit": "4 cells of Li(100) on 1 of LaBO₃(101), with [01-1] along [010], in 51.5 Å² and 108 atoms; the film is strained by +4.0% and +2.5% in the plane and −4.3% along its normal", "values": {"electron_barrier_eV": 1.12, "hole_barrier_eV": 5.61, "work_of_separation_J_per_m2": 0.9, "shortest_distance_across_A": 1.91, "interface_dipole_eV": 1.76}, "standard_errors": {}, "definitions": {"electron_barrier_eV": "The substrate's conduction edge less the Fermi level.", "hole_barrier_eV": "The Fermi level less the substrate's valence edge.", "work_of_separation_J_per_m2": "The energy to part the interface into two relaxed slabs, with the film still strained.", "shortest_distance_across_A": "The shortest distance between an atom of the substrate and one of the film.", "interface_dipole_eV": "How far joining raises the film's levels against the substrate's, from where a common vacuum level puts them."}, "search": ["the learned potential PET-MAD, with D3's dispersion, relaxed 32 placings, and has a work of separation of 1.13 J/m² for this one", "LaBO₃ ends, before relaxing and in one cell of its face, in O₂, LaB at 0.4 Å, LaO₂ at 0.9 Å, BO at 1.2 Å"], "other_endings": [], "bonding": "shortest distance across 1.91 Å (Li–O, the film's atom first); contacts within 1.17 times their covalent radii and 0.7 Å of both atoms' shortest: Li–O 11.7 per nm² at 1.91–2.19 Å, Li–B 1.9 per nm² at 2.47 Å, Li–La 1.9 per nm² at 3.54 Å", "structure": {"cell_A": [[5.108, 0.0, 0.0], [0.0, 10.076, 0.0], [0.0, 0.0, 43.2]], "symbols": "O O La B O O La O B O O B O La O O B La O O O O La B O O La O B O O B O La O O B La O O O O La B O O La O B O O B O La O O B La O O O O La B O O La O B O O B O La O O B La O O Li Li Li Li Li Li Li Li Li Li Li Li Li Li Li Li Li Li Li Li Li Li Li Li Li Li Li Li", "substrate_atoms": 80, "positions_from_the_learned_potential_A": [[5.05, 9.9, 7.07], [2.61, 9.91, 7.08], [1.27, 1.94, 7.54], [3.83, 0.33, 7.41], [0.1, 4.09, 7.88], [2.45, 4.07, 7.9], [1.28, 8.26, 8.19], [3.84, 1.51, 8.17], [1.27, 4.73, 8.13], [3.83, 7.54, 8.74], [1.28, 5.94, 8.81], [3.83, 8.57, 9.64], [1.28, 1.77, 9.83], [3.83, 5.21, 9.56], [5.02, 9.14, 10.05], [2.65, 9.14, 10.05], [1.28, 2.99, 10.5], [3.83, 1.37, 10.59], [0.09, 3.54, 10.89], [2.46, 3.53, 10.91], [5.02, 6.49, 11.72], [2.64, 6.49, 11.72], [1.28, 8.62, 12.08], [3.83, 7.04, 12.15], [0.09, 0.85, 12.56], [2.46, 0.85, 12.56], [1.28, 4.75, 12.86], [3.83, 8.2, 12.87], [1.28, 1.44, 12.95], [3.83, 4.14, 13.56], [1.28, 2.51, 13.8], [3.83, 5.21, 14.42], [1.28, 8.52, 14.49], [3.83, 1.9, 14.5], [5.02, 5.8, 14.8], [2.64, 5.8, 14.8], [1.28, 9.69, 15.21], [3.83, 8.07, 15.3], [0.09, 0.17, 15.63], [2.46, 0.17, 15.63], [5.02, 3.14, 16.47], [2.64, 3.14, 16.47], [1.28, 5.31, 16.81], [3.83, 3.69, 16.89], [0.09, 7.59, 17.31], [2.46, 7.59, 17.31], [1.28, 1.41, 17.61], [3.83, 4.86, 17.61], [1.28, 8.17, 17.69], [3.83, 0.8, 18.3], [1.28, 9.24, 18.55], [3.83, 1.87, 19.16], [1.28, 5.18, 19.24], [3.83, 8.63, 19.24], [5.02, 2.45, 19.54], [2.64, 2.45, 19.54], [1.27, 6.32, 19.98], [3.83, 4.73, 19.97], [0.09, 6.88, 20.42], [2.45, 6.88, 20.44], [5.02, 9.87, 21.31], [2.65, 9.89, 21.17], [1.28, 1.99, 21.51], [3.82, 0.36, 21.63], [0.1, 4.27, 22.08], [2.47, 4.25, 22.09], [1.31, 8.15, 22.32], [3.8, 1.56, 22.31], [1.29, 4.82, 22.49], [3.84, 7.61, 23.15], [1.29, 5.88, 23.37], [3.76, 8.67, 24.02], [1.23, 1.88, 24.1], [3.85, 5.32, 23.85], [4.86, 9.12, 24.73], [2.6, 9.41, 24.1], [1.26, 3.05, 24.82], [3.82, 1.42, 24.67], [0.08, 3.67, 25.19], [2.48, 3.61, 25.18], [4.03, 7.77, 36.13], [1.48, 7.77, 34.37], [4.04, 7.76, 32.79], [1.49, 7.76, 31.17], [4.13, 8.0, 29.69], [1.72, 7.66, 27.99], [4.39, 8.13, 26.4], [4.03, 2.73, 36.13], [1.48, 2.73, 34.37], [4.04, 2.73, 32.79], [1.49, 2.72, 31.17], [4.0, 2.86, 29.49], [1.36, 2.26, 27.78], [3.84, 3.67, 26.63], [1.48, 0.21, 36.13], [4.04, 0.21, 34.37], [1.48, 0.21, 32.79], [4.04, 0.21, 31.17], [1.4, 0.08, 29.51], [3.86, 0.43, 28.03], [1.38, 9.52, 25.52], [1.48, 5.25, 36.13], [4.04, 5.25, 34.37], [1.48, 5.25, 32.79], [4.04, 5.24, 31.17], [1.52, 5.04, 29.39], [4.11, 5.87, 28.1], [1.32, 5.04, 26.2]], "relaxed_positions_A": [[5.05, 9.9, 7.07], [2.61, 9.91, 7.08], [1.27, 1.94, 7.54], [3.83, 0.33, 7.41], [0.1, 4.09, 7.88], [2.45, 4.07, 7.9], [1.28, 8.26, 8.19], [3.84, 1.51, 8.17], [1.27, 4.73, 8.13], [3.83, 7.54, 8.74], [1.28, 5.94, 8.81], [3.83, 8.57, 9.64], [1.28, 1.77, 9.83], [3.83, 5.21, 9.56], [5.02, 9.14, 10.05], [2.65, 9.14, 10.05], [1.28, 2.99, 10.5], [3.83, 1.37, 10.59], [0.09, 3.54, 10.89], [2.46, 3.53, 10.91], [5.02, 6.49, 11.72], [2.64, 6.49, 11.72], [1.28, 8.62, 12.08], [3.83, 7.04, 12.15], [0.09, 0.85, 12.56], [2.46, 0.85, 12.56], [1.28, 4.75, 12.86], [3.83, 8.2, 12.87], [1.28, 1.44, 12.95], [3.83, 4.14, 13.56], [1.28, 2.51, 13.8], [3.83, 5.21, 14.42], [1.28, 8.52, 14.49], [3.83, 1.9, 14.5], [5.02, 5.8, 14.8], [2.64, 5.8, 14.8], [1.28, 9.69, 15.21], [3.83, 8.07, 15.3], [0.09, 0.17, 15.63], [2.46, 0.17, 15.63], [5.02, 3.14, 16.47], [2.64, 3.14, 16.47], [1.28, 5.31, 16.81], [3.83, 3.69, 16.89], [0.09, 7.59, 17.31], [2.46, 7.59, 17.31], [1.28, 1.41, 17.61], [3.83, 4.86, 17.61], [1.28, 8.17, 17.69], [3.83, 0.8, 18.3], [1.28, 9.24, 18.55], [3.83, 1.87, 19.16], [1.28, 5.18, 19.24], [3.83, 8.63, 19.24], [5.02, 2.45, 19.54], [2.64, 2.45, 19.54], [1.27, 6.34, 19.97], [3.83, 4.72, 20.03], [0.08, 6.89, 20.39], [2.45, 6.89, 20.41], [5.02, 9.85, 21.27], [2.65, 9.88, 21.16], [1.28, 1.96, 21.56], [3.82, 0.35, 21.62], [0.09, 4.23, 22.04], [2.46, 4.22, 22.05], [1.28, 8.15, 22.41], [3.82, 1.53, 22.31], [1.28, 4.8, 22.43], [3.82, 7.58, 23.1], [1.27, 5.88, 23.28], [3.8, 8.67, 23.94], [1.28, 1.91, 24.05], [3.84, 5.32, 23.89], [4.95, 9.16, 24.49], [2.63, 9.4, 24.08], [1.28, 3.07, 24.81], [3.85, 1.42, 24.73], [0.08, 3.65, 25.15], [2.48, 3.64, 25.17], [4.04, 7.78, 36.26], [1.49, 7.78, 34.5], [4.05, 7.78, 32.92], [1.49, 7.78, 31.3], [4.11, 8.0, 29.83], [1.69, 7.64, 28.02], [4.34, 8.08, 26.4], [4.04, 2.75, 36.26], [1.49, 2.75, 34.5], [4.05, 2.74, 32.92], [1.49, 2.74, 31.3], [4.01, 2.91, 29.55], [1.38, 2.23, 27.96], [3.87, 3.72, 26.67], [1.49, 0.23, 36.26], [4.05, 0.23, 34.5], [1.49, 0.22, 32.92], [4.05, 0.22, 31.3], [1.43, 0.01, 29.61], [3.92, 0.39, 28.12], [1.41, 9.41, 25.55], [1.49, 5.27, 36.26], [4.05, 5.26, 34.5], [1.49, 5.26, 32.92], [4.05, 5.26, 31.3], [1.51, 5.08, 29.56], [4.1, 5.88, 28.2], [1.32, 5.01, 26.33]], "largest_force_eV_per_A": 0.038}, "run_times": ["structure search with the learned potential PET-MAD and D3 (108 atoms): 264 s on 16 vCPUs (Intel Xeon).", "r²SCAN+rVV10 potentials and edges of a bulk crystal in our DFT code (20 atoms): 9 s on 16 vCPUs (AMD EPYC).", "HSE06 band edges of a bulk crystal in our DFT code (20 atoms): 14 s on 16 vCPUs (AMD EPYC).", "r²SCAN+rVV10 relaxation of a slab in our DFT code, 3 runs (28 to 108 atoms): 17 to 252 s each on 16 vCPUs (Intel Xeon).", "r²SCAN+rVV10 single point of a slab in our DFT code, 3 runs (28 to 108 atoms): 10 to 174 s each on 16 vCPUs (Intel Xeon)."]}